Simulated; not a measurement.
{"formula": "FrPbF3", "space_group": "R3c", "property": "Bader charges", "method": {"name": "r²SCAN, with Bader's analysis of the density", "program": "our DFT code", "known_error": "In our tests on over 100 crystals, our DFT code's and VASP's mean charges of an element differed by 0.01 e in the median, and by about 0.3 e at most, in perchlorates, where our DFT code's match a calculation with all the electrons."}, "notes": ["A Bader charge is not an oxidation state: in a salt it's usually smaller, and in an alloy it also counts how the atoms share the space.", "Our own script averages the atoms' charges, and gives any maximum of the density on a bond between two like atoms of a non-metal or metalloid to those atoms.", "The values leave out spin–orbit coupling.", "The remaining notes are on the crystal's structure and ground state.", "Nearly all the compounds of Fr from which the hull is built are copies of like elements' compounds, so a missing competing phase is likelier than usual.", "Without spin–orbit coupling, the gap in r²SCAN of a halide of Tl or Pb is typically about 10% too narrow.", "With spin–orbit coupling a gap in r²SCAN is usually too narrow, so it needn't be nearer the real one than the gap without."], "values": {"mean_charges_e": {"Fr": 0.93, "Pb": 1.56, "F": -0.83}, "mean_basin_volumes_Å3": {"Fr": 40.4, "Pb": 21.6, "F": 17.2}}, "structure": {"cell": {"a": 6.931, "c": 16.369}, "sites": [["Fr", "6a", 0, 0, 0], ["Pb", "6a", 0, 0, 0.2488], ["F", "18b", 0.0332, 0.4797, 0.005]], "relaxed_in": "r²SCAN", "starting_structure": "a guess, made by putting other elements into another crystal's structure, with its cell estimated from like compounds, by learned potentials and a fit to DFT's volumes"}, "ground_state": {"method": "r²SCAN", "program": "our DFT code", "energy_above_hull_meV_per_atom": 0, "magnetic_order": "none"}, "run_times": {"this_property": ["Our DFT code, r²SCAN single point with Bader charges (10 atoms, 243 k-points): 36 s on 4 vCPUs (Intel Xeon)."]}}